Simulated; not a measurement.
{"formula": "Sc3IrO", "space_group": "R-3c", "property": "Bader charges", "method": {"name": "r²SCAN, with Bader's analysis of the density", "program": "our DFT code", "known_error": "In our tests on over 100 crystals, our DFT code's and VASP's mean charges of an element differed by 0.01 e in the median, and by about 0.3 e at most, in perchlorates, where our DFT code's match a calculation with all the electrons."}, "notes": ["A Bader charge is not an oxidation state: in a salt it's usually smaller, and in an alloy it also counts how the atoms share the space.", "Our own script averages the atoms' charges, and gives any maximum of the density on a bond between two like atoms of a non-metal or metalloid to those atoms.", "Electrons between the atoms, as in an electride, count as an atom's unless the density has a maximum there.", "The values leave out spin–orbit coupling.", "The remaining notes are on the crystal's structure and ground state.", "r²SCAN can give a metal moments that are too large, or that the real one lacks, and can choose the wrong order."], "values": {"mean_charges_e": {"Sc": 1.54, "Ir": -3.09, "O": -1.52}, "mean_basin_volumes_Å3": {"Sc": 11.0, "Ir": 35.7, "O": 11.9}}, "structure": {"cell": {"a": 6.12, "c": 14.881}, "sites": [["Sc", "18e", 0.4217, 0, 0.25], ["Ir", "6a", 0, 0, 0.25], ["O", "6b", 0, 0, 0]], "relaxed_in": "r²SCAN", "starting_structure": "a guess, made by putting other elements into another crystal's structure, and relaxing or resizing it with learned potentials"}, "ground_state": {"method": "r²SCAN", "program": "our DFT code", "energy_above_hull_meV_per_atom": 18, "magnetic_order": "ferromagnetic", "kind_of_order_is_decided_in_this_method": false}, "notes_on_the_results": {"notes": ["The remaining notes are on the crystal's structure and ground state.", "The crystal's relaxation began in space group C2/c with 10 atoms in the primitive cell, and ended within 0.03 Å of the higher symmetry of space group R-3c."]}, "run_times": {"this_property": ["Our DFT code, r²SCAN single point with Bader charges (10 atoms, 8×8×8 k-mesh, spin-polarised): 29 s on 16 vCPUs (AMD EPYC)."]}}